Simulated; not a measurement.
{"formula": "NaY(CN2)2", "space_group": "Pbcn", "property": "band gap", "method": {"name": "HSE06, without phonons or spin–orbit coupling, but for the values that name the coupling", "program": "dft", "known_error": "In our tests on crystals other than halides to which it gave 4 to 6 eV, HSE06 missed 14 measured band gaps by 0.4 eV on average, nearly always too narrow, and 28 edges of absorption by as much, either way."}, "structure": {"cell": {"a": 9.917, "b": 7.335, "c": 6.29}, "sites": [["Na", "4c", 0, 0.1213, 0.25], ["Y", "4c", 0, 0.6307, 0.25], ["C", "8d", 0.2467, 0.3779, 0.0853], ["N", "8d", 0.1232, 0.3977, 0.0688], ["N", "8d", 0.1322, 0.1408, 0.6014]], "relaxed_in": "r²SCAN", "starting_structure": "a guess, made by putting other elements into another crystal's structure, and relaxing or resizing it with learned potentials"}, "values": {"band_gap_eV": 5.02, "gap_type": "direct", "valence_top_at": "Γ", "conduction_bottom_at": "Γ", "least_direct_gap_eV": 5.02, "band_gap_with_spin_orbit_eV": 5.01}, "ground_state": {"method": "r²SCAN", "program": "dft", "energy_above_hull_meV_per_atom": 0, "band_gap_eV": 4.23, "magnetic_order": "none"}, "notes_on_the_results": {"notes": ["The gap with spin–orbit coupling is HSE06's, less the 0.01 eV that the coupling takes from the gap in r²SCAN on this structure."]}, "run_times": {"this_property": ["HSE06 single point with band energies (32 atoms, 18 k-points, bands at 7 k-points): 22 s on 16 vCPUs (Intel Xeon).", "r²SCAN+SOC single point with band energies (32 atoms, 24 k-points, with a search for the band edges over many further k-points): 24 s on 16 vCPUs (Intel Xeon).", "Together these used 12 vCPU-minutes.", "Of these, the runs added for a study of the band edges with spin–orbit coupling (methods run: r²SCAN+SOC) used 6.4 vCPU-minutes.", "A calculation may also rest on runs that weren't added for it."]}}